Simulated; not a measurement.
{"formula": "BaBi6O4(AsO4)4", "space_group": "P-1", "property": "Bader charges", "method": {"name": "r²SCAN, with Bader's analysis of the density", "program": "our DFT code", "known_error": "In our tests on over 100 crystals, our DFT code's and VASP's mean charges of an element differed by 0.01 e in the median, and by about 0.3 e at most, in perchlorates, where our DFT code's match a calculation with all the electrons."}, "notes": ["Sites are numbered by element in the order of the structure's list, and are given only where an element's atoms differ by 0.05 e or more.", "A Bader charge is not an oxidation state: in a salt it's usually smaller, and in an alloy it also counts how the atoms share the space.", "Our own script averages the atoms' charges, and gives any maximum of the density on a bond between two like atoms of a non-metal or metalloid to those atoms.", "The values leave out spin–orbit coupling.", "The remaining notes are on the crystal's structure and ground state.", "With spin–orbit coupling a gap in r²SCAN is usually too narrow, so it needn't be nearer the real one than the gap without."], "caution": "The crystal's structure or ground state is in some doubt; see the notes after the results.", "structure": {"cell": {"a": 7.19, "b": 7.91, "c": 9.37, "alpha": 107.18, "beta": 93.46, "gamma": 111.48}, "sites": [["Ba", "1a", 0, 0, 0], ["Bi", "2i", 0.2032, 0.708, 0.6699], ["Bi", "2i", 0.3324, 0.1178, 0.5131], ["Bi", "2i", 0.4393, 0.7959, 0.0802], ["As", "2i", 0.0453, 0.2752, 0.7547], ["As", "2i", 0.3554, 0.4075, 0.2647], ["O", "2i", 0.0583, 0.7961, 0.4318], ["O", "2i", 0.1273, 0.2669, 0.2885], ["O", "2i", 0.135, 0.8212, 0.1513], ["O", "2i", 0.157, 0.5188, 0.8312], ["O", "2i", 0.2149, 0.1702, 0.7555], ["O", "2i", 0.3348, 0.9061, 0.8969], ["O", "2i", 0.3606, 0.3246, 0.0773], ["O", "2i", 0.3849, 0.6408, 0.3164], ["O", "2i", 0.4455, 0.9693, 0.6326], ["O", "2i", 0.4608, 0.6149, 0.6299]], "relaxed_in": "r²SCAN", "starting_structure": "a guess, made by putting other elements into another crystal's structure, and relaxing or resizing it with learned potentials"}, "values": {"mean_charges_e": {"Ba": 1.64, "Bi": 2.04, "As": 2.8, "O": -1.25}, "charges_of_unlike_sites_e": {"Bi1": 2.02, "Bi2": 2.0, "Bi3": 2.09, "O1": -1.26, "O2": -1.28, "O3": -1.28, "O4": -1.24, "O5": -1.26, "O6": -1.23, "O7": -1.28, "O8": -1.24, "O9": -1.23, "O10": -1.27}, "mean_basin_volumes_Å3": {"Ba": 22.5, "Bi": 18.7, "As": 7.8, "O": 15.0}}, "ground_state": {"method": "r²SCAN", "program": "our DFT code", "energy_above_hull_meV_per_atom": 0, "magnetic_order": "none"}, "notes_on_the_results": {"notes": ["The remaining notes are on the crystal's structure and ground state.", "The ground state's band edges weren't searched for again with spin–orbit coupling, so its gap with that may be too wide.", "Without spin–orbit coupling, a wide gap in r²SCAN of an oxide of Bi is typically within about 10% of the measured edge of absorption."]}, "run_times": {"this_property": ["Our DFT code, r²SCAN single point with Bader charges (31 atoms, 100 k-points): 31 s on 16 vCPUs (AMD EPYC)."]}}